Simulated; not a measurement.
{"series": "Covers on the 1.28 nm (100) film of NiSi (MnP type) with both faces ending in Si that, as cut, lies 0.87 Å above the next layer, of Ni", "what_changes": "the element on its upper face, at 5.4 atoms per nm²", "about": "These values are gathered from the members' own records, and the series may have further members that aren't given here. A pair of members is compared in the methods that have both. The methods disagree on it if two put it in opposite orders, each by more than any stated margin, and it's otherwise too close to tell if one is within that margin. Signs are counted likewise. A percentage is null where the mean size is within the margin. Agreement between methods doesn't show that they're right.", "quantities": [{"quantity": "the change in the ballistic conductance along [010], in % of the bare film's", "methods_and_checks": ["Plane-wave DFT in VASP, for perfect, free-standing cuts through the crystal, relaxed in r²SCAN, and scaled to each other method's lattice. The cover has one atom in each repeat of the bare film, or 5.4 per nm². It's perfectly ordered, so it changes the bands but scatters nothing. Its atoms lie 3.3 Å apart, in rows that are 5.6 Å apart and run at 0° to [010] and 90° to [001]. Sizes are nominal. The ballistic conductance counts the open channels at 300 K, and isn't a resistivity. It hasn't been checked against measurements."], "members": [{"member": "Cl", "r²SCAN": -6.0, "PBEsol": -8.0, "RPBE": -10.0}, {"member": "F", "r²SCAN": 5.0, "PBEsol": 4.0, "RPBE": 1.0}, {"member": "H", "r²SCAN": -19.0, "PBEsol": -19.0, "RPBE": -23.0}, {"member": "N", "note": "An atom moved by 1.8 Å from the bare film, so this has partly rebuilt itself, and may no longer have the named faces or the crystal's packing. It has moments in r²SCAN, unlike the bulk in these runs. r²SCAN tends to overestimate a metal's moments, so they may be too large or spurious. The methods differ by over half on the largest moment, which is part of their spread.", "r²SCAN": -3.0, "PBEsol": 1.0, "RPBE": -1.0}, {"member": "O", "r²SCAN": -6.0, "PBEsol": -8.0, "RPBE": -8.0}], "agreement": {"margin": 3.0, "all methods": {"on_each_member's_sign": {"agree": 3, "disagree": 0, "too_close_to_tell": 2}, "on_each_pair's_order": {"agree": 6, "disagree": 0, "too_close_to_tell": 4}}, "PBEsol against r²SCAN": {"on_each_member's_sign": {"agree": 4, "disagree": 0, "too_close_to_tell": 1}, "on_each_pair's_order": {"agree": 6, "disagree": 0, "too_close_to_tell": 4}, "mean_difference": -0.2, "mean_absolute_difference_as_percent_of_the_mean_size": 23.1, "mean_absolute_difference_in_changes_between_members_as_percent_of_their_mean_size": 27.5}, "RPBE against r²SCAN": {"on_each_member's_sign": {"agree": 3, "disagree": 0, "too_close_to_tell": 2}, "on_each_pair's_order": {"agree": 6, "disagree": 0, "too_close_to_tell": 4}, "mean_difference": -2.4, "mean_absolute_difference_as_percent_of_the_mean_size": 41.0, "mean_absolute_difference_in_changes_between_members_as_percent_of_their_mean_size": 27.5}}}, {"quantity": "the change in the ballistic conductance along [001], in % of the bare film's", "methods_and_checks": ["Plane-wave DFT in VASP, for perfect, free-standing cuts through the crystal, relaxed in r²SCAN, and scaled to each other method's lattice. The cover has one atom in each repeat of the bare film, or 5.4 per nm². It's perfectly ordered, so it changes the bands but scatters nothing. Its atoms lie 3.3 Å apart, in rows that are 5.6 Å apart and run at 0° to [010] and 90° to [001]. Sizes are nominal. The ballistic conductance counts the open channels at 300 K, and isn't a resistivity. It hasn't been checked against measurements."], "members": [{"member": "Cl", "r²SCAN": -31.0, "PBEsol": -28.0, "RPBE": -26.0}, {"member": "F", "r²SCAN": -16.0, "PBEsol": -17.0, "RPBE": -15.0}, {"member": "H", "r²SCAN": -31.0, "PBEsol": -28.0, "RPBE": -31.0}, {"member": "N", "note": "An atom moved by 1.8 Å from the bare film, so this has partly rebuilt itself, and may no longer have the named faces or the crystal's packing. It has moments in r²SCAN, unlike the bulk in these runs. r²SCAN tends to overestimate a metal's moments, so they may be too large or spurious. The methods differ by over half on the largest moment, which is part of their spread.", "r²SCAN": -21.0, "PBEsol": -19.0, "RPBE": -18.0}, {"member": "O", "r²SCAN": -17.0, "PBEsol": -19.0, "RPBE": -14.0}], "agreement": {"margin": 3.0, "all methods": {"on_each_member's_sign": {"agree": 5, "disagree": 0}, "on_each_pair's_order": {"agree": 6, "disagree": 0, "too_close_to_tell": 4}}, "PBEsol against r²SCAN": {"on_each_member's_sign": {"agree": 5, "disagree": 0}, "on_each_pair's_order": {"agree": 6, "disagree": 0, "too_close_to_tell": 4}, "mean_difference": 1.0, "mean_absolute_difference_as_percent_of_the_mean_size": 9.5, "mean_absolute_difference_in_changes_between_members_as_percent_of_their_mean_size": 31.8}, "RPBE against r²SCAN": {"on_each_member's_sign": {"agree": 5, "disagree": 0}, "on_each_pair's_order": {"agree": 7, "disagree": 0, "too_close_to_tell": 3}, "mean_difference": 2.4, "mean_absolute_difference_as_percent_of_the_mean_size": 10.3, "mean_absolute_difference_in_changes_between_members_as_percent_of_their_mean_size": 27.3}}}]}